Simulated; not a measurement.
{"formula": "Ra2PI", "space_group": "R-3m", "property": "band gap", "method": {"name": "HSE06, without phonons or spin–orbit coupling, but for the values that name the coupling", "program": "dft", "known_error": "In our tests on 150 semiconductors to which it gave 1 to 4 eV, HSE06 missed the measured gap by 0.3 eV on average, and was up to about 1 eV too narrow in ionic ones."}, "notes": ["The change that spin–orbit coupling makes to the gap is from HSE06 made self-consistent with it.", "In our tests on 16 gaps under 4 eV, HSE06 with the coupling was 0.2 eV narrower than measured on average, and it can be 1 eV narrower in an ionic crystal.", "Coordinates of k are in the reciprocal axes of the conventional cell.", "The remaining notes are on the crystal's structure and ground state.", "Nearly all the compounds of Ra from which the hull is built are copies of like elements' compounds, so a missing competing phase is likelier than usual."], "structure": {"cell": {"a": 4.858, "c": 25.562}, "sites": [["Ra", "6c", 0, 0, 0.2663], ["P", "3a", 0, 0, 0], ["I", "3b", 0, 0, 0.5]], "relaxed_in": "r²SCAN+rVV10", "starting_structure": "a guess, made by putting other elements into another crystal's structure, with its cell estimated from like compounds, by learned potentials and a fit to DFT's volumes"}, "values": {"band_gap_eV": 1.93, "gap_type": "direct", "valence_top_at": "zone-boundary point k = (0, 0.5, 1)", "conduction_bottom_at": "zone-boundary point k = (0, 0.5, 1)", "least_direct_gap_eV": 1.93, "band_gap_with_spin_orbit_eV": 1.8, "least_direct_gap_with_spin_orbit_eV": 1.8}, "ground_state": {"method": "r²SCAN+rVV10", "program": "dft", "energy_above_hull_meV_per_atom": 0, "band_gap_eV": 1.46, "band_gap_with_spin_orbit_eV": 1.35, "magnetic_order": "none"}, "run_times": {"this_property": ["HSE06 single point with band energies, 2 runs (4 atoms): 8 s (25 k-points, bands at 1 k-point) and 26 s (108 k-points, bands at 2 k-points) on 16 vCPUs (Intel Xeon).", "HSE06+SOC single point with band energies (4 atoms, 25 k-points, bands at 1 k-point): 2.6 min on 32 vCPUs (Intel Xeon).", "Together these used 92 vCPU-minutes."]}}